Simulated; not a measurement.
{"reaction": "MoBr4 + SiH2Cl2 → Mo(SiH2Cl)Br4Cl", "what": "Oxidative addition in the gas: the metal inserts into the Si–Cl bond of SiH2Cl2.", "about": "One reaction of two uncharged molecules in the gas. The first is a precursor for atomic layer or chemical vapour deposition, a fragment of one or the product of its earlier exchanges, and the other a co-reactant, etchant, by-product or radical that it may meet. Such reactions run where doses overlap, and are only analogues of those on a surface. The reaction was listed by rule, so the same pair may react faster in another way, and its molecules may never have been made. Each is taken as a monomer, though some, such as BH3 and many of Al's, dimerise. Formulas show which atoms are joined, and no multiple bonds.", "method": {"program": "PySCF 2.15.1, in Gaussian basis sets with density fitting. Elements beyond Kr have scalar-relativistic core potentials, and lighter ones no relativity.", "search": "The learned potential OrbMol-v2 searched each molecule's shapes, conformers and spins. It sought the path from random guesses with the bonds half made, and by drawing the free molecules together, and followed each saddle down on both sides. Isomers of one complex are taken to interconvert freely.", "structures": "The lowest few forms of each molecule and the lowest path's saddles were relaxed in ωB97X-D3(BJ), in def2-TZVP with def2-SVP on C and H. So were that path's intermediates, and the reactants' complex and the deepest one where the potential binds them by over 34 kJ/mol, in one whole spin. That functional also gave the harmonic vibrations (by finite differences), the dipoles, the Mayer bond orders and the Hirshfeld charges, whose free atoms are spherical, spin-restricted Hartree–Fock ones."}, "no_result": "No minimum was found in which Mo(SiH2Cl)Br4Cl stays as it's written. In ωB97X-D3(BJ) its one start relaxed to a form in which a new Br–Si bond has formed. So no path was sought.", "run_times": ["search over shapes, conformers and spins, with the learned potential OrbMol-v2, 3 runs (5 to 10 atoms): 13 to 29 s each on 4 vCPUs (AMD EPYC, Intel Xeon).", "ωB97X-D3(BJ) relaxations and vibrations, and single points in four functionals, in PySCF, 2 runs (5 to 10 atoms): 1,145 to 6,673 s each on 16 vCPUs (AMD EPYC, Intel Xeon).", "ωB97X-D3(BJ) relaxations and vibrations, and single points in four functionals, in PySCF (5 atoms): 66 s on 4 vCPUs (AMD EPYC)."]}